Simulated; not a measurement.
{"title": "Diffusion of Be through NbSi₂, as an interstitial", "series": ["Be in silicides, between the sites", "Guests in NbSi₂, between the sites"], "method": "Plane-wave PAW DFT in our DFT code, in a neutral periodic cell of the ideal crystal, of fixed size, at 0 K, with no zero-point energy or spin–orbit coupling. The learned potential PET-OMat-S 1.0 proposed starting structures, and gives none of the values. r²SCAN relaxed them with quicker settings: a 2×2×2 k-mesh, a smearing of 0.2 eV, coarser grids, larger cores for a host's late metals, and plane waves that fade out around 390 eV. r²SCAN's energies are single points at those structures, on a 5×5×5 mesh (interpolated from a coarser one) with that cutoff at 390 eV and a search for lower electronic and magnetic states, and are extrapolated from a smearing of 0.1 eV to none. PBEsol, RPBE and optB86b-vdW gave single points on the coarse mesh, with spin only where r²SCAN has moments and with those structures stretched to each one's own lattice, and take r²SCAN's correction for the mesh.", "search": "The potential found 9 forms and tried 21 paths between them. r²SCAN then made 9 relaxations, screened the saddles that could matter by single points, and made 3 climbing-image elastic bands, from bent starts. No saddle's vibrations were calculated. The search lets the guest push out a host atom that stays near, but adds no other defect to the ideal crystal. This is diffusion through the perfect lattice, while in a real film grain boundaries are often much faster.", "definitions": "The migration barrier is the highest saddle of the lowest path found on which the guest can travel without end, over the defect's lowest form. The highest saddle over the guest's own element is the solution energy plus the barrier. The guest comes from hexagonal close-packed Be. A relaxation volume is by how much the defect would swell the crystal at a fixed shape (which the bulk modulus also assumes), and directions are on the conventional cell's three axes.", "known_errors": "Interstitials' barriers in compounds haven't been checked against measurements. In tests, a final mesh 1.6 times as dense moved 9 barriers by 0.01 eV on average (0.4% of their size, and 0.03 eV at most), and 21 vacancies' formation energies by 0.03 eV on average (1.4% of their size, and 0.13 eV at most). Cells of twice the size moved 14 barriers by 0.09 eV on average (3.0% of their size, and 0.39 eV at most), and 12 vacancies' formation energies by 0.07 eV on average (2.3% of their size, and 0.29 eV at most). VASP in our DFT code's place moved 7 barriers by 0.01 eV on average (0.3% of their size, and 0.02 eV at most), and 4 vacancies' formation energies by 0.01 eV on average (0.3% of their size, and 0.02 eV at most). The search can miss a lower path or form. Of 53 routes that a test searched again, twice as hard and with other potentials, 4 ended with a saddle or a resting form over 0.1 eV lower, and 2 with one that much higher, by up to 23% of the barrier. ", "host": {"name": "NbSi₂", "structure": "CrSi₂ type", "space_group": "P6_222 (180)", "r²SCAN lattice constants, Å": [4.795, 4.795, 6.582], "r²SCAN bulk modulus, GPa": 185, "supercell": "162 sites, at least 13.16 Å from their images", "formation energy, eV per atom": {"r²SCAN": -0.54, "PBEsol": -0.66, "RPBE": -0.53, "optB86b-vdW": -0.53}, "r²SCAN mean Bader charges, e": {"Nb": 0.9, "Si": -0.45}, "r²SCAN chemical potentials, in eV from the pure elements'": {"Nb-rich": {"Nb": 0.0, "Si": -0.8}, "Si-rich": {"Nb": -1.61, "Si": 0.0}}}, "values": {"migration barrier, eV": {"r²SCAN": 1.7, "PBEsol": 1.7, "RPBE": 1.6, "optB86b-vdW": 1.67}, "solution energy, eV": {"r²SCAN": 1.28, "PBEsol": 1.35, "RPBE": 1.29, "optB86b-vdW": 1.26}, "highest saddle over the guest's own element, eV": {"r²SCAN": 2.98, "PBEsol": 3.05, "RPBE": 2.89, "optB86b-vdW": 2.92}, "directions": "That barrier is for travel along [1 0 0] or any equivalent.", "migration barrier in all three dimensions, eV": {"r²SCAN": 2.02, "PBEsol": 2.07, "RPBE": 1.93, "optB86b-vdW": 1.99}, "agreement": "r²SCAN, PBEsol, RPBE and optB86b-vdW put the migration barrier from 1.60 to 1.70 eV, a spread of 6% of r²SCAN's value."}, "rates": {"about": "Each is log₁₀ of a rate in s⁻¹, as ν exp(−E/kT) with that functional's energy. ν is 13 THz, the frequency in a sine-shaped well of the limiting hop's r²SCAN height, length and mass. That leaves out the entropy and the number of equivalent hops, which can add two or more decades, and an error of 0.1 eV is 0.75 decades at 400 °C.", "one interstitial's passages over the highest saddle": {"100 °C": {"r²SCAN": -9.9, "PBEsol": -9.9, "RPBE": -8.5, "optB86b-vdW": -9.4}, "400 °C": {"r²SCAN": 0.4, "PBEsol": 0.3, "RPBE": 1.1, "optB86b-vdW": 0.6}, "800 °C": {"r²SCAN": 5.1, "PBEsol": 5.1, "RPBE": 5.6, "optB86b-vdW": 5.3}}}, "the lowest form, in r²SCAN": {"form": "The guest lies off the sites, 1.71 Å from the nearest.", "guest's nearest atoms' distances, Å": {"Si": [2.05, 2.05, 2.05, 2.05], "Nb": [2.62, 2.62, 2.62, 2.62]}, "guest's Bader charge, e": 1.31, "guest's Bader volume, Å³": 2.4, "guest's moment, μB": 0.0, "relaxation volume, Å³": 9.1, "atoms around the guest (x y z from it, Å)": "Si -1.31 0.90 -1.29; Si 1.31 0.90 1.30; Si 1.31 -0.90 -1.29; Si -1.31 -0.90 1.30; Nb -1.18 -2.06 -1.10; Nb 1.18 2.06 -1.10; Nb 1.18 -2.06 1.10; Nb -1.18 2.06 1.10"}, "the highest saddle, in r²SCAN": {"on a hop in which": "the guest moves 2.4 Å", "guest's nearest atoms' distances, Å": {"Si": [2.04, 2.15, 2.42], "Nb": [2.38, 2.6]}, "guest's moment, μB": 0.0, "relaxation volume, Å³": 10.8, "atoms around the guest (x y z from it, Å)": "Si 1.43 -0.94 1.12; Si -0.86 0.41 -1.92; Nb -2.09 1.09 0.33; Si 0.34 2.37 0.34; Nb 1.56 -1.03 -1.81; Si -2.01 -1.74 0.33; Nb -0.79 -1.02 2.53; Si 1.48 1.70 -1.84; Nb 2.76 1.08 0.35; Si -0.80 1.71 2.51; Si -0.89 -2.43 -1.84; Nb 0.38 -3.14 0.35; Si 1.50 0.61 2.77"}, "path": {"about": "Energies here are r²SCAN's with the quicker settings, over form A, which is the lowest with the final ones. These hops can be repeated without end, and each round advances the guest by 4.79 Å along [1 0 0] on average.", "forms": {"A": {"energy, eV": 0.0, "form": "The guest lies off the sites, 1.71 Å from the nearest."}, "B": {"energy, eV": 0.16, "form": "The guest lies off the sites, 1.79 Å from the nearest."}}, "hops": [{"from": "A", "to": "B", "in which": "the guest moves 2.4 Å", "top, eV": 1.71}, {"from": "B", "to": "A", "in which": "the guest moves 2.4 Å", "top, eV": 1.71}]}, "run_times": ["r²SCAN relaxation of the perfect supercell, in our DFT code (162 atoms): 75 s on 16 vCPUs (AMD EPYC).", "r²SCAN single points at the full cutoff, on the fine mesh with a search for lower electronic states, and on the coarse mesh, in our DFT code, 4 runs (162 to 163 atoms): 31 to 38 s each on one H100.", "single points in PBEsol, RPBE, optB86b-vdW, in our DFT code, 2 runs (162 to 163 atoms): 15 to 20 s each on one H100.", "relaxations of a reference crystal or molecule in each functional, in our DFT code, 8 runs (1 to 9 atoms): 5 to 38 s each on 8 vCPUs (AMD EPYC).", "a search for forms and paths with the learned potential PET-OMat-S 1.0, which only proposes structures (163 atoms): 484 s on 8 vCPUs (Intel Xeon).", "a stretch of the search for the lowest path, which is many r²SCAN relaxations and elastic bands, in our DFT code (163 atoms): 119 s on one H100."]}